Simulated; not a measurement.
{"formula": "LaAg", "space_group": "Cmcm", "property": "a calculation that gave no result", "of": {"calculation": "magnetocrystalline anisotropy", "settings": {"functional": "r2SCAN", "self-consistent": false}}, "method": {"name": "magnetocrystalline anisotropy, for the crystal as relaxed in r²SCAN", "program": "dft"}, "caution": "The crystal's structure or ground state is in some doubt; see the notes after the results.", "structure": {"cell": {"a": 4.071, "b": 11.531, "c": 4.897}, "sites": [["La", "4c", 0, 0.1423, 0.25], ["Ag", "4c", 0, 0.4265, 0.25]], "relaxed_in": "r²SCAN", "starting_structure": "a guess, made by putting other elements into another crystal's structure, and relaxing or resizing it with learned potentials"}, "ground_state": {"method": "r²SCAN", "program": "dft", "energy_above_hull_meV_per_atom": 10, "magnetic_order": "ferromagnetic", "kind_of_order_is_decided_in_this_method": false}, "notes_on_the_results": {"notes": ["The anisotropy is not settled, since the spins' response to spin–orbit coupling could not be solved.", "The remaining notes are on the crystal's structure and ground state.", "The crystal lies 10 meV per atom above another structure of this formula, one built by analogy with a form of LaAu, in space group Pnma.", "The magnetic order is undecided, since a rougher run with opposed spins, which are slight within the atomic spheres, ended near or below parallel spins and wasn't followed up. DFT often gives a metal weak moments that the real one lacks, so this one's may not be real."]}, "run_times": {"this_calculation": ["r²SCAN single point with force-theorem magnetic anisotropy, stopped by an error (4 atoms, 384 k-points, spin-polarised): 29 s on 16 vCPUs (Intel Xeon)."]}}